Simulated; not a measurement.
{"material": "amorphous Si₈₈Al₁₂ oxynitride with 19% N", "family": "silicate, aluminate and oxynitride glasses", "design": {"Al": 12, "Mg": 0, "Sr": 0, "La": 0, "Y": 0, "Sc": 0, "Ta": 0, "Ti": 0, "nitrogen": 19}, "nominal_atomic_percent": {"Si": 31.75, "Al": 4.33, "O": 51.78, "N": 12.14}, "method": "One small cell of this glass, which a learned potential quenched from the melt. r²SCAN in the DFT code relaxed the atoms without spin, in a cell whose volume the potential had set, and HSE06 was run on the result. A gap lies between a cell's highest filled and lowest empty levels at Γ, so tail and defect states count. The formation energy is from the elements' crystals and O₂ and N₂ molecules, with no correction. The quench is many orders of magnitude faster than any real melt's, and the glass has no hydrogen or pores, so a deposited film may be denser or lighter. This composition may crystallise, unmix or lose nitrogen when it is really melted.", "check_against_measurements": "None of these values has been checked against measurements.", "atoms_in_the_cell": {"Al": 3, "N": 9, "O": 41, "Si": 25}, "shows_crystalline_order": false, "formation_energy_ev_per_atom": -2.521, "r2scan_gap_ev": 3.358, "hse06_gap_ev": 4.269, "relaxation": {"converged": true, "steps": 10, "energy_change_ev": -0.14, "largest_force_left_ev_per_angstrom": 0.033}, "structure_from_the_learned_potential": {"cubic_cell_side_angstrom": 10.196, "positions_angstrom": {"Al": [[0.571, 3.555, 1.363], [9.752, 7.837, 0.157], [7.555, 5.797, 9.726]], "N": [[6.528, 5.528, 7.982], [3.825, 4.147, 8.363], [5.203, 3.295, 6.309], [10.029, 8.577, 5.968], [7.151, 8.845, 5.731], [2.791, 2.587, 5.954], [1.212, 4.03, 9.836], [8.262, 7.025, 0.842], [8.812, 6.421, 6.352]], "O": [[6.496, 0.228, 2.748], [0.527, 3.354, 7.215], [5.286, 1.003, 10.115], [7.795, 0.342, 9.636], [7.89, 3.694, 6.476], [2.822, 9.208, 4.456], [3.205, 5.587, 0.472], [3.578, 1.509, 8.323], [6.27, 7.708, 2.743], [4.701, 10.175, 6.098], [1.356, 6.474, 7.25], [3.384, 7.958, 6.592], [4.198, 9.407, 2.287], [6.834, 1.175, 7.004], [1.025, 7.168, 0.721], [1.488, 4.998, 2.367], [2.84, 7.242, 2.564], [6.073, 8.899, 0.556], [2.002, 10.065, 6.771], [9.482, 2.313, 9.353], [0.3, 1.287, 5.536], [0.887, 3.728, 4.562], [6.692, 2.795, 2.256], [7.353, 5.338, 2.865], [5.934, 9.333, 8.211], [4.039, 5.664, 6.376], [9.693, 7.722, 8.641], [10.176, 10.003, 0.229], [1.524, 9.54, 2.288], [7.158, 2.041, 4.636], [3.463, 4.191, 3.916], [0.95, 1.892, 1.708], [3.512, 2.896, 0.456], [9.125, 3.798, 1.715], [8.619, 7.503, 3.74], [6.915, 4.5, 0.411], [8.977, 4.845, 8.577], [2.589, 0.437, 0.202], [9.83, 0.288, 7.842], [4.726, 1.941, 3.86], [2.033, 6.157, 4.828]], "Si": [[1.951, 4.799, 3.973], [8.458, 7.923, 5.351], [7.692, 6.902, 2.501], [1.066, 2.696, 5.825], [0.398, 10.111, 6.459], [2.676, 6.562, 6.284], [4.048, 3.006, 4.852], [5.768, 9.098, 2.13], [1.273, 0.441, 1.153], [3.76, 1.454, 9.947], [10.195, 3.655, 8.72], [6.825, 2.518, 6.129], [8.006, 5.174, 7.162], [2.927, 4.207, 9.838], [3.273, 9.431, 5.986], [9.296, 0.705, 9.272], [6.276, 10.002, 9.619], [5.047, 4.933, 7.414], [6.238, 9.817, 6.665], [10.1, 7.285, 7.153], [2.844, 8.835, 2.909], [3.751, 2.756, 7.351], [6.27, 1.705, 3.328], [2.138, 6.321, 1.443], [7.558, 4.088, 1.817]]}}, "structure_relaxed_by_dft": {"cubic_cell_side_angstrom": 10.196, "positions_angstrom": {"Al": [[0.556, 3.574, 1.37], [9.656, 7.482, 0.109], [7.401, 5.662, 9.726]], "N": [[6.498, 5.512, 7.972], [3.801, 4.159, 8.345], [5.188, 3.307, 6.315], [10.002, 8.598, 5.955], [7.132, 8.85, 5.744], [2.795, 2.567, 5.959], [1.208, 4.059, 9.843], [8.162, 6.818, 0.837], [8.782, 6.447, 6.351]], "O": [[6.497, 0.132, 2.899], [0.57, 3.409, 7.213], [5.347, 1.036, 10.158], [7.844, 0.377, 9.599], [7.877, 3.71, 6.486], [2.859, 9.265, 4.407], [3.225, 5.607, 0.474], [3.643, 1.513, 8.34], [6.208, 7.628, 2.727], [4.697, 10.189, 6.116], [1.359, 6.501, 7.227], [3.379, 7.972, 6.53], [4.221, 9.39, 2.211], [6.808, 1.19, 7.046], [0.968, 7.067, 0.745], [1.505, 5.0, 2.384], [2.836, 7.273, 2.541], [6.222, 8.946, 0.6], [2.0, 10.088, 6.726], [9.423, 2.412, 9.3], [0.272, 1.318, 5.537], [0.892, 3.74, 4.574], [6.756, 2.645, 2.24], [7.263, 5.224, 2.862], [5.935, 9.341, 8.247], [4.03, 5.684, 6.353], [9.696, 7.718, 8.625], [0.047, 0.086, 0.25], [1.54, 9.581, 2.255], [7.165, 2.053, 4.672], [3.47, 4.183, 3.928], [1.098, 2.001, 1.813], [3.563, 2.951, 0.439], [9.108, 3.817, 1.67], [8.549, 7.419, 3.731], [6.816, 4.334, 0.388], [8.963, 4.892, 8.564], [2.665, 0.504, 0.252], [9.876, 0.326, 7.848], [4.746, 1.944, 3.876], [2.021, 6.169, 4.808]], "Si": [[1.965, 4.798, 3.98], [8.424, 7.931, 5.328], [7.61, 6.789, 2.518], [1.066, 2.702, 5.827], [0.39, 10.132, 6.451], [2.669, 6.577, 6.254], [4.05, 3.002, 4.862], [5.797, 9.067, 2.148], [1.325, 0.559, 1.171], [3.828, 1.495, 9.969], [0.001, 3.707, 8.708], [6.828, 2.521, 6.163], [7.996, 5.194, 7.158], [2.928, 4.231, 9.831], [3.273, 9.455, 5.95], [9.339, 0.794, 9.271], [6.333, 10.041, 9.635], [5.018, 4.926, 7.385], [6.235, 9.815, 6.693], [10.094, 7.297, 7.119], [2.854, 8.872, 2.864], [3.755, 2.745, 7.358], [6.292, 1.647, 3.379], [2.147, 6.317, 1.457], [7.517, 3.997, 1.797]]}}, "run_times": ["a learned potential's quench at 7 K/ps in LAMMPS, 4 melts to a run, 4 runs (399 to 402 atoms): 4,219 to 6,765 s each on 4 vCPUs (AMD EPYC).", "a learned potential's quench of 6 small cells in LAMMPS (80 atoms): 393 s on 4 vCPUs (AMD EPYC).", "r²SCAN relaxation, 6 runs (78 to 80 atoms): 20 to 34 s each on 16 vCPUs (Intel Xeon).", "r²SCAN single point, 6 runs (78 to 80 atoms): 6 to 9 s each on 16 vCPUs (Intel Xeon).", "HSE06 single point, 6 runs (78 to 80 atoms): 15 to 27 s each on 16 vCPUs (Intel Xeon)."]}